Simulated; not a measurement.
{"series": "The size of Zn on a site of Ge in crystals with a gap, at the charge -2", "what_changes": "the host", "about": "These values are gathered from the members' own records, and the series may have further members that aren't given here. A pair of members is compared in the methods that have both. The methods disagree on it if two put it in opposite orders, each by more than any stated margin, and it's otherwise too close to tell if one is within that margin. Signs are counted likewise. A percentage is null where the mean size is within the margin. Agreement between methods doesn't show that they're right.", "quantities": [{"quantity": "the relaxation volume with the Fermi level tied to the valence band's edge, in Å³", "methods_and_checks": ["Plane-wave PAW DFT, from supercells' stresses, with each method on its own lattice. Against measurements, and as a share of their mean size, HSE06 missed the volumes of 12 dopants in Si, Ge, GaAs and diamond by 20% on average, the pressure shifts of 16 levels in Si, Ge, GaAs and InP by 19%, and the traceless dipoles of 6 defects in Si and diamond by 26%, with every clear sign right. Most of those levels' shifts are largely the band's own. No other host was checked, and so no oxide or nitride."], "members": [{"member": "germanium", "note": "This volume may depend on the supercell."}, {"member": "rutile GeO2", "HSE06": 8.1, "DD-r²SCAN": 7.7, "r²SCAN": 7.9, "HSEsol": 7.6}]}]}